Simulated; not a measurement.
{"reaction": "Ru(CH3)Cp(CO)2 + HI → Ru(CH3)I(CO)2 + CpH", "what": "Protolysis in the gas: the I of HI takes the place of Cp on Ru, and that leaves with its H.", "abbreviations": {"CpH": "cyclopentadiene, C5H6", "Cp": "cyclopentadienyl, C5H5"}, "about": "One reaction of two uncharged molecules in the gas. The first is a precursor for atomic layer or chemical vapour deposition, a fragment of one or the product of its earlier exchanges, and the other a co-reactant, etchant, by-product or radical that it may meet. Such reactions run where doses overlap, and are only analogues of those on a surface. The reaction was listed by rule, so the same pair may react faster in another way, and its molecules may never have been made. Each is taken as a monomer, though some, such as BH3 and many of Al's, dimerise. Formulas show which atoms are joined, and no multiple bonds.", "method": {"program": "PySCF 2.15.1, in Gaussian basis sets with density fitting. Elements beyond Kr have scalar-relativistic core potentials, and lighter ones no relativity.", "search": "The learned potential OrbMol-v2 searched each molecule's shapes, conformers and spins. It sought the path from random guesses with the bonds half made, and by drawing the free molecules together, and followed each saddle down on both sides. Isomers of one complex are taken to interconvert freely.", "structures": "The lowest few forms of each molecule and the lowest path's saddles were relaxed in ωB97X-D3(BJ), in def2-TZVP with def2-SVP on C and H. So were that path's intermediates, and the reactants' complex and the deepest one where the potential binds them by over 34 kJ/mol, in one whole spin. That functional also gave the harmonic vibrations (by finite differences), the dipoles, the Mayer bond orders and the Hirshfeld charges, whose free atoms are spherical, spin-restricted Hartree–Fock ones.", "energies": "Single points on those structures in def2-TZVPD, with no counterpoise correction. ωB97M-V is the main method, and each molecule has the spin that is lowest in it. Open shells are unrestricted, and so is a singlet saddle, pair's complex or molecule with a partly filled d shell, where ωB97X-D3(BJ) finds that lower. Those states were tested for stability only in that functional, from which the others start. The d⁰ molecules of Cr, Ru and Os were tested too, unless a doubt says otherwise, but are taken as open shells only where all four functionals prefer that by 8 kJ/mol or more, since exact exchange favours it. Other singlet molecules are restricted and untested. r²SCAN has no exact exchange, and usually puts barriers too low. Spin–orbit coupling is left out, but for the levels of free O, OH and halogen atoms, which are from separate first-order PBE0 runs in our DFT code.", "thermal_terms": "Ideal gases at 1 bar, of rigid rotors with unscaled harmonic vibrations, each in one conformer. The entropy of modes under about 100 cm⁻¹ is damped by Grimme's formula. All the methods share these terms.", "rates": "Transition-state theory from the free reactants over each saddle, with Eckart's tunnelling. That is in series with their meeting, as hard spheres 5 Å across, and with the products' parting, by detailed balance with such a meeting (or for a single product, with its falling apart at kT/h). They're forward rates, in the limit of high pressure, with any complex in a steady state. An error of 10 kJ/mol changes one eightfold at 300 °C. The shared entropies' error can be tenfold too, and isn't in the spread."}, "known_errors": ["Against measurements on small molecules, ωB97M-V missed three of our five marks. Its reaction enthalpies are off by 7 kJ/mol on average (8%) in 27 cases with no transition metal, which passed, and by 20 (24%) in 14 with one, which missed. Its 16 rates of abstraction are off threefold on average, which passed. Its 12 other rates are off twentyfold, and their changes between like cases by 106%, which missed. The worst are its only two of transition metals: Ti(NMe2)4 with NH3 is ten million times too slow, for no known reason, and Fe(CO)4 with H2, which changes spin, 20,000 times too fast. Its 20 activation energies are off by 7 kJ/mol (42%), which missed. In that order CCSD(T), which lacks that Ti case, is off by 6%, 16%, elevenfold, eightfold and 21%. Four more cases have no calculated rate. Nearly all the rates are of silanes and germanes, and none is of Mo, W, Ru, Rh or Ir, nor of an exchange between centres, a silylation, an addition to an oxo or a transfer of O.", "In 47 random cases with a rate, most of them small, a separate search from other random starts gave one over ten times higher in 1 (2%), by 300,000 times, and over ten times lower in 2.", "DFT refines only the potential's lowest saddle for a stage, unless that fails. "], "molecules": {"Ru(CH3)Cp(CO)2": {"spin": "singlet", "reacting_bonds": ["Ru–C 2.25 Å, order 0.38; summed over that group's 5 donor atoms, 1.84"], "charges_e": ["Ru +0.33"], "dipole_D": 3.07, "symmetry_number": 1}, "HI": {"spin": "singlet", "reacting_bonds": ["H–I 1.61 Å, order 0.99"], "dipole_D": 0.51, "symmetry_number": 1}, "Ru(CH3)I(CO)2": {"spin": "singlet", "reacting_bonds": ["Ru–I 2.56 Å, order 0.96"], "charges_e": ["Ru +0.36"], "dipole_D": 2.63, "symmetry_number": 1}, "CpH": {"spin": "singlet", "reacting_bonds": ["H–C 1.11 Å, order 0.92"], "dipole_D": 0.49, "symmetry_number": 2}}, "reaction_enthalpy_at_298_K_kJ_mol": {"ωB97M-V": 108.2, "PW6B95-D3(BJ)": 95.3, "PBE0-D3(BJ)": 90.0, "r²SCAN-D4": 85.8, "range": "22.4 kJ/mol, 24% of their mean size", "signs": "agree"}, "of_which_zero_point_kJ_mol": 7.6, "reaction_entropy_at_298_K_J_mol_K": 53.1, "ωB97M-V_reaction_free_energy_at_1_bar_kJ_mol": {"100 °C": 88.4, "200 °C": 83.4, "300 °C": 78.5, "400 °C": 73.9}, "paths": [{"whole_spin": "singlet", "tries": 128, "path": "The lowest found. A lower one may exist.", "stages": [{"imaginary_mode_cm-1": "406i", "enthalpy_over_the_free_reactants_at_298_K_kJ_mol": {"ωB97M-V": 110.7, "PW6B95-D3(BJ)": 105.7, "PBE0-D3(BJ)": 99.0, "r²SCAN-D4": 97.3, "range": "13.4 kJ/mol, 13% of their mean size", "signs": "agree"}, "of_which_zero_point_kJ_mol": 1.7, "entropy_at_298_K_J_mol_K": -146.9, "parting": ["Ru–C 2.26 Å, order 0.38; summed over that group's 5 donor atoms, 1.74", "H–I 2.22 Å, order 0.38"], "forming": ["Ru–I 3.73 Å, order 0.14", "H–C 1.26 Å, order 0.54"], "charge_on_the_first_reactants_atoms_e": 0.51, "structure_Å": "Ru 0.00 0.00 0.00; C 0.29 -1.16 1.74; H 0.75 -0.54 2.52; H 0.94 -2.03 1.58; H -0.68 -1.53 2.11; C -2.00 0.97 -0.42; H -2.78 0.46 -0.99; C -1.83 0.93 0.96; H -2.44 0.38 1.67; C -0.66 1.73 1.30; H -0.27 1.88 2.30; C -0.13 2.26 0.12; H 0.75 2.89 0.04; C -0.95 1.82 -1.04; H -1.20 2.52 -1.85; C -0.29 -1.67 -0.86; O -0.49 -2.68 -1.34; C 1.88 -0.18 -0.24; O 3.00 -0.27 -0.33; I 0.82 0.38 -3.61; H -0.24 1.12 -1.82"}], "lowest_complexes_found": [{"what": "the products' complex", "enthalpy_over_the_free_reactants_at_298_K_kJ_mol": {"ωB97M-V": 6.9, "PW6B95-D3(BJ)": 6.7, "PBE0-D3(BJ)": 2.1, "r²SCAN-D4": 9.6, "range": "7.5 kJ/mol, of values near zero", "signs": "agree"}, "entropy_at_298_K_J_mol_K": -152.5, "parting": ["Ru–C 2.17 Å, order 0.48; summed over that group's 5 donor atoms, 2.06", "H–I 2.74 Å, order 0.00"], "forming": ["Ru–I 2.74 Å, order 0.82", "H–C 1.09 Å, order 0.95"], "charge_on_the_first_reactants_atoms_e": 0.24}]}], "rates": {"°C": [100, 200, 300, 400], "log10_rate_constant_cm3_per_molecule_and_s": {"ωB97M-V": [-29.6, -26.3, -24.1, -22.5], "PW6B95-D3(BJ)": [-28.9, -25.7, -23.6, -22.1], "PBE0-D3(BJ)": [-28.0, -25.0, -23.0, -21.6], "r²SCAN-D4": [-27.7, -24.8, -22.8, -21.4], "range": [1.9, 1.5, 1.3, 1.1]}, "ωB97M-V_log10_chance_per_collision": [-20.0, -16.7, -14.5, -13.0], "ωB97M-V_limited_at_300_°C_by": "a saddle", "ωB97M-V_tunnelling_factor_at_the_highest_saddle": [1.1, 1.1, 1.0, 1.0]}, "run_times": ["search over shapes, conformers and spins, with the learned potential OrbMol-v2, 4 runs (2 to 19 atoms): 7 to 166 s each on 4 vCPUs (AMD EPYC, Intel Xeon).", "ωB97X-D3(BJ) relaxations and vibrations, and single points in four functionals, in PySCF, 2 runs (10 to 19 atoms): 781 to 2,860 s each on 8 vCPUs (AMD EPYC).", "ωB97X-D3(BJ) relaxations and vibrations, and single points in four functionals, in PySCF, 2 runs (2 to 11 atoms): 11 to 154 s each on 4 vCPUs (AMD EPYC).", "search for a reaction's path, with the learned potential OrbMol-v2, 2 runs (21 atoms): 602 to 607 s each on 16 vCPUs (AMD EPYC, Intel Xeon).", "ωB97X-D3(BJ) saddle search and vibrations, and single points in four functionals, in PySCF (21 atoms): 1,545 s on 16 vCPUs (AMD EPYC).", "ωB97X-D3(BJ) relaxation of a complex, its vibrations, and single points in four functionals, in PySCF (21 atoms): 2,362 s on 16 vCPUs (AMD EPYC)."]}